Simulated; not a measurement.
{"material": "Pm-3m NiAl(110) on Pn-3m Ag₂O(110)", "family": "metals on semiconductors and insulators", "design": {"substrate": "Ag2O", "film": "NiAl", "fit": 1}, "method": "One abrupt interface between two stoichiometric slabs in vacuum, at 0 K, with the film strained to the substrate. Indices are on the axes of each space group's standard setting. Each crystal was relaxed beforehand in r²SCAN+rVV10 in VASP. The learned potential PET-MAD ranked its faces and endings, and with D3 chose the arrangement, and but for magnetic metals and some other magnets set the film's thinning and inner displacements and each slab's far face, which DFT holds as they are. r²SCAN+rVV10 in our DFT code (PAW, 480 eV, dipole correction) relaxed up to 6 Å on each side of the interface, and the same atoms of each slab alone, for up to three pairs of endings. The values are those of the pair with the highest work of separation less the cost of its two cuts, which is the potential's less what the bare slabs gain in DFT. Band edges are those of the unstrained bulk crystals in HSE06, plus any spin–orbit shift from r²SCAN in VASP, lined up by the atoms' potentials in each slab's middle, and followed to the interface along any field there.", "check_against_measurements": {"summary": "The barriers were compared with published measurements on 249 pairs, whatever face was measured and with a pair's two barriers related by its measured gap, and were 0.45 eV off for electrons and 0.53 for holes (root mean square), with the largest misses on wide gaps. Their differences between two substrates under one metal beat predicting none, though for electrons only narrowly without the gaps of over 5 eV, but those between two metals on one substrate didn't: they were 0.44 eV off against 0.38, though 70% of those measured at 0.2 eV or more had the right sign. The works were compared with those of 62 pairs, mostly from liquid drops on ceramics or glass and then raised by 28% (the median by which the solid metals' calculated surface energies exceed their liquids' measured surface tensions), and were 0.76 J/m² too high on average, most of all on nitrides, SiC and diamond, and their differences were worse than predicting none (1.04 against 0.54 J/m²). The dipole is unchecked. Where two metals' barriers were calculated to differ by 0.65 eV or more, the measured difference was typically a third of that, so a ranking of metals is the calculation's, and may not hold in real contacts. The 25 electron barriers that were calculated at 0.6 eV or less, with 1.5 eV or more for holes, were 0.5 eV too low on average. About a fifth of the library was added after this comparison: most of its magnets, ordered alloys and semimetals, every crystal of over 24 atoms, and those with Pr, Nd or a noble gas. Eleven electron barriers with those metals, seven of them Cr's, were then 0.77 eV off, or 0.43 without Cr on BN, which was 2.2 eV too low. Three more were stopped unfinished.", "properties": {"electron barrier": {"bar": "missed, with an error in a change of substrate of 0.63 eV, against a bar of 0.40 and 1.31 for predicting no change", "least_change_taken_as_resolved": "0.65 eV"}, "hole barrier": {"bar": "missed, with an error in a change of substrate of 0.80 eV, against a bar of 0.40 and 1.71 for predicting no change", "least_change_taken_as_resolved": "0.8 eV"}}, "failed": {"a barrier's change between two metals on one substrate": "an error of 0.44 eV, against a bar of 0.40 and 0.38 for predicting no change", "work of separation": "an error in a change of 1.04 J/m², against a bar of 0.45 and 0.54 for predicting no change"}}, "warnings": ["Nothing tests whether the two crystals would react, or whether this interface could be grown. Other faces, endings or oxygen contents can give very different values."], "caution": "Some of these results are doubtful; see the notes after them.", "substrate": {"formula": "Ag2O", "space_group": "Pn-3m", "lattice_lengths_A": [4.729, 4.729, 4.729], "face": "(110)", "cells_in_the_ending": 1, "outer_planes_before_relaxing": "Ag, Ag₂O₂ at 1.7 Å", "hse06_gap_eV": 1.03, "r2scan_rvv10_gap_without_spin_orbit_coupling_eV": 0.24, "spin_orbit_coupling_included": true, "bare_ionisation_energy_eV": 4.98, "bare_electron_affinity_eV": 3.95}, "film": {"formula": "NiAl", "space_group": "Pm-3m", "lattice_lengths_A": [2.857, 2.857, 2.857], "face": "(110)", "cells_in_the_ending": 1, "outer_planes_before_relaxing": "NiAl, NiAl at 2.0 Å", "note": "The lattice lengths are the unstrained crystal's, and the bare levels the strained film's.", "bare_work_function_eV": 4.76}, "fit": "3 cells of NiAl(110) on 1 of Ag₂O(110), with [1-11] along [001], in 31.6 Å² and 78 atoms; the film is strained by −4.5% and −4.5% in the plane and +2.6% along its normal", "values": {"electron_barrier_eV": 0.04, "hole_barrier_eV": 0.99, "work_of_separation_J_per_m2": 3.08, "shortest_distance_across_A": 1.78, "interface_dipole_eV": 0.76}, "standard_errors": {"electron_barrier_eV": 0.2, "hole_barrier_eV": 0.2, "interface_dipole_eV": 0.2}, "definitions": {"electron_barrier_eV": "The substrate's conduction edge less the Fermi level.", "hole_barrier_eV": "The Fermi level less the substrate's valence edge.", "work_of_separation_J_per_m2": "The energy to part the interface into two relaxed slabs, with the film still strained.", "shortest_distance_across_A": "The shortest distance between an atom of the substrate and one of the film.", "interface_dipole_eV": "How far joining raises the film's levels against the substrate's, from where a common vacuum level puts them.", "standard_errors": "Rough allowances for tied endings, a field in a slab, charge in r²SCAN's bands or a semimetal's gap on the k-mesh. They aren't statistical, and leave out the method's own error."}, "search": ["the learned potential PET-MAD, with D3's dispersion, relaxed 32 placings, and has a work of separation of 3.09 J/m² for this one", "Ag₂O ends, before relaxing and in one cell of its face, in Ag, Ag₂O₂ at 1.7 Å", "NiAl ends, before relaxing and in one cell of its face, in NiAl, NiAl at 2.0 Å"], "other_endings": [], "bonding": "shortest distance across 1.78 Å (Al–O, the film's atom first); contacts within 1.17 times their covalent radii and 0.7 Å of both atoms' shortest: Al–O 9.5 per nm² at 1.78–1.82 Å, Ni–O 3.2 per nm² at 1.95 Å, Ni–Ag 6.3 per nm² at 2.62–2.82 Å", "structure": {"cell_A": [[4.729, 0.0, 0.0], [0.0, 6.687, 0.0], [0.0, 0.0, 48.0]], "symbols": "Ag Ag Ag O O Ag Ag Ag Ag O O Ag Ag Ag Ag O O Ag Ag Ag Ag O O Ag Ag Ag Ag O O Ag Ag Ag Ag O O Ag Ag Ag Ag O O Ag Ni Al Ni Al Ni Al Ni Al Ni Al Ni Al Ni Al Ni Al Ni Al Ni Al Ni Al Ni Al Ni Al Ni Al Ni Al Ni Al Ni Al Ni Al", "substrate_atoms": 42, "positions_from_the_learned_potential_A": [[2.15, 0.01, 7.35], [3.85, 1.83, 8.3], [3.86, 4.88, 8.28], [0.09, 0.02, 8.02], [2.53, 3.36, 8.11], [1.35, 3.36, 9.77], [1.01, 0.01, 9.93], [3.59, 5.02, 11.47], [3.59, 1.69, 11.47], [0.09, 3.36, 11.41], [2.38, 0.01, 11.5], [1.18, 0.0, 13.15], [1.18, 3.34, 13.15], [3.55, 1.67, 14.82], [3.55, 5.02, 14.82], [0.0, 0.0, 14.82], [2.36, 3.34, 14.82], [1.18, 3.34, 16.49], [1.18, 0.0, 16.49], [3.55, 5.02, 18.16], [3.55, 1.67, 18.16], [0.0, 3.34, 18.16], [2.36, 0.0, 18.16], [1.18, 0.0, 19.84], [1.18, 3.34, 19.84], [3.55, 1.67, 21.51], [3.55, 5.02, 21.51], [0.0, 0.0, 21.51], [2.36, 3.34, 21.51], [1.18, 3.34, 23.18], [1.18, 0.0, 23.18], [3.45, 4.99, 24.82], [3.55, 1.56, 24.46], [4.73, 3.33, 24.85], [2.21, 6.65, 24.98], [0.48, 0.51, 26.39], [1.81, 2.91, 26.06], [2.85, 1.04, 27.92], [4.14, 3.31, 27.47], [4.55, 5.56, 27.83], [1.22, 2.96, 29.04], [2.06, 5.15, 27.68], [1.89, 2.55, 40.44], [1.1, 4.78, 40.65], [0.32, 3.66, 38.43], [2.68, 3.66, 38.47], [1.89, 2.54, 36.41], [1.1, 4.77, 36.4], [0.33, 3.66, 34.35], [2.69, 3.67, 34.32], [1.88, 2.55, 32.25], [1.1, 4.79, 32.3], [0.14, 3.75, 30.43], [2.58, 3.67, 30.03], [3.47, 4.78, 40.44], [2.68, 0.32, 40.65], [1.89, 5.89, 38.43], [4.26, 5.89, 38.47], [3.47, 4.77, 36.41], [2.68, 0.32, 36.4], [1.89, 5.88, 34.34], [4.26, 5.89, 34.32], [3.47, 4.8, 32.18], [2.67, 0.32, 32.35], [1.9, 5.97, 30.33], [4.25, 5.92, 29.54], [0.32, 0.32, 40.44], [4.26, 2.55, 40.65], [3.47, 1.43, 38.43], [1.1, 1.43, 38.47], [0.32, 0.32, 36.41], [4.26, 2.54, 36.4], [3.46, 1.44, 34.37], [1.1, 1.43, 34.34], [0.31, 0.32, 32.22], [4.24, 2.55, 32.35], [3.47, 1.37, 30.43], [1.06, 1.46, 30.04]], "relaxed_positions_A": [[2.15, 0.01, 7.35], [3.85, 1.83, 8.3], [3.86, 4.88, 8.28], [0.09, 0.02, 8.02], [2.53, 3.36, 8.11], [1.35, 3.36, 9.77], [1.01, 0.01, 9.93], [3.59, 5.02, 11.47], [3.59, 1.69, 11.47], [0.09, 3.36, 11.41], [2.38, 0.01, 11.5], [1.18, 0.0, 13.15], [1.18, 3.34, 13.15], [3.55, 1.67, 14.82], [3.55, 5.02, 14.82], [0.0, 0.0, 14.82], [2.36, 3.34, 14.82], [1.18, 3.34, 16.49], [1.18, 0.0, 16.49], [3.55, 5.02, 18.16], [3.55, 1.67, 18.16], [0.0, 3.34, 18.16], [2.36, 0.0, 18.16], [1.18, 0.0, 19.84], [1.18, 3.34, 19.84], [3.55, 1.67, 21.51], [3.55, 5.02, 21.51], [0.0, 0.0, 21.51], [2.36, 3.34, 21.51], [1.18, 3.34, 23.18], [1.18, 0.0, 23.18], [3.46, 5.07, 24.83], [3.59, 1.55, 24.35], [4.7, 3.39, 24.83], [2.17, 6.7, 24.99], [0.42, 0.59, 26.41], [1.87, 2.94, 26.0], [2.82, 1.08, 27.93], [4.21, 3.31, 27.44], [4.54, 5.57, 27.8], [1.29, 2.9, 29.05], [2.07, 5.16, 27.64], [1.88, 2.53, 40.49], [1.1, 4.76, 40.71], [0.31, 3.64, 38.49], [2.67, 3.64, 38.53], [1.88, 2.53, 36.46], [1.1, 4.76, 36.45], [0.33, 3.63, 34.38], [2.69, 3.64, 34.36], [1.88, 2.52, 32.27], [1.11, 4.76, 32.33], [0.16, 3.75, 30.41], [2.61, 3.64, 30.05], [3.46, 4.76, 40.49], [2.67, 0.3, 40.71], [1.88, 5.87, 38.49], [4.25, 5.87, 38.53], [3.46, 4.76, 36.46], [2.67, 0.3, 36.45], [1.89, 5.86, 34.38], [4.25, 5.86, 34.36], [3.47, 4.77, 32.18], [2.67, 0.29, 32.39], [1.91, 5.94, 30.34], [4.26, 5.9, 29.52], [0.31, 0.3, 40.49], [4.25, 2.53, 40.71], [3.46, 1.41, 38.49], [1.1, 1.41, 38.53], [0.31, 0.3, 36.46], [4.25, 2.53, 36.45], [3.46, 1.41, 34.41], [1.1, 1.4, 34.38], [0.31, 0.29, 32.25], [4.24, 2.53, 32.36], [3.45, 1.33, 30.46], [1.04, 1.43, 30.09]], "largest_force_eV_per_A": 0.021}, "notes_on_the_results": {"known_limit": "An outer plane is only partly filled on Ag₂O(110) (which keeps Ag of a plane of Ag₂). Such a face's bare levels may be far from a real surface's, and so may the line-up where the crystals hardly bond. The crystals have begun to react or mix, which the values include, where atoms have lost at least half of their shortest bonds to their own crystal and are bonded to the other: 1 Ag of Ag₂O (from O to Ni). Against measurements of liquid metals on crystals with a gap, this method's works of separation did worse than predicting no change. They are those of ideal, clean faces, and can be many times the measured ones, above all on diamond, SiC and nitrides.", "warnings": ["The Fermi level has reached r²SCAN's own conduction band, whose carriers hold it back, so the barriers are less sure. The edges are read just behind the relaxed atoms.", "The joined cell has rearranged, moving an atom of Ag in Ag₂O by 2.8 Å, and another search could end elsewhere.", "Alone, the slab of Ag₂O has rearranged, moving an atom of Ag by 1.3 Å. Its bare levels are that slab's, and the work is measured against it."]}, "run_times": ["structure search with the learned potential PET-MAD and D3 (78 atoms): 147 s on 16 vCPUs (AMD EPYC).", "r²SCAN+rVV10 potentials and edges of a bulk crystal in our DFT code (6 atoms): 4 s on 16 vCPUs (AMD EPYC).", "HSE06 band edges of a bulk crystal in our DFT code (6 atoms): 6 s on 16 vCPUs (AMD EPYC).", "r²SCAN+rVV10 relaxation of a slab in our DFT code, 3 runs (36 to 78 atoms): 57 to 320 s each on 16 vCPUs (AMD EPYC).", "r²SCAN+rVV10 single point of a slab in our DFT code, 3 runs (36 to 78 atoms): 54 to 254 s each on 16 vCPUs (AMD EPYC, Intel Xeon)."]}